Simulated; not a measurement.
{"formula": "Ac2NBr3", "space_group": "Ibam", "property": "Bader charges", "method": {"name": "r²SCAN+rVV10, with Bader's analysis of the density", "program": "our DFT code", "known_error": "In our tests on over 100 crystals, our DFT code's and VASP's mean charges of an element differed by 0.01 e in the median, and by about 0.3 e at most, in perchlorates, where our DFT code's match a calculation with all the electrons."}, "notes": ["A Bader charge is not an oxidation state: in a salt it's usually smaller, and in an alloy it also counts how the atoms share the space.", "Our own script averages the atoms' charges, and gives any maximum of the density on a bond between two like atoms of a non-metal or metalloid to those atoms.", "The values leave out spin–orbit coupling.", "The remaining notes are on the crystal's structure and ground state.", "The gap of a halide in r²SCAN+rVV10 is typically 25 to 35% too narrow, by our tests."], "caution": "The crystal's structure or ground state is in some doubt; see the notes after the results.", "structure": {"cell": {"a": 7.407, "b": 14.702, "c": 6.514}, "sites": [["Ac", "8j", 0.1712, 0.0915, 0], ["N", "4a", 0, 0, 0.25], ["Br", "4b", 0.5, 0, 0.25], ["Br", "8j", 0.2017, 0.807, 0]], "relaxed_in": "r²SCAN+rVV10", "starting_structure": "a guess, made by putting other elements into another crystal's structure, and relaxing or resizing it with learned potentials"}, "values": {"mean_charges_e": {"Ac": 2.09, "N": -1.85, "Br": -0.78}, "mean_basin_volumes_Å3": {"Ac": 25.2, "N": 17.0, "Br": 36.7}}, "ground_state": {"method": "r²SCAN+rVV10", "program": "our DFT code", "energy_above_hull_meV_per_atom": 0, "magnetic_order": "none"}, "notes_on_the_results": {"notes": ["The remaining notes are on the crystal's structure and ground state.", "Learned potentials relaxed some other structures of this formula and put them higher, and DFT didn't calculate them, so one may still be lower."]}, "run_times": {"this_property": ["Our DFT code, r²SCAN+rVV10 single point with Bader charges (12 atoms, 120 k-points): 90 s on 4 vCPUs (Intel Xeon)."]}}